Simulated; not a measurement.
{"subject": "Diffusion of Sb in place of Si, with one Si vacancy, along the (114)[1-10] symmetric tilt boundary of MoSi2 (C11b)", "series": ["Vacancies, alone or with a guest, diffusing along the (114)[1-10] symmetric tilt boundary of MoSi2 (C11b), in which the moving element changes", "Diffusion of Sb in place of Si, with one Si vacancy, along grain boundaries of MoSi2 (C11b), in which the boundary changes"], "method": "Plane-wave PAW r²SCAN, at a cutoff of 450 eV, with no spin–orbit coupling, zero-point energy, tunnelling or entropy. The periodic cell has 144 sites and one defect, 9.1 Å from its images. Its size is fixed, as are the atoms at its second boundary, 12.0 Å away. The perfect crystal's cell has 81 sites, and meshes that are about as dense. The perfect crystal's lowest form was also relaxed in r²SCAN in a cell of 432 sites. That changes its lowest energy by -0.36 eV in r²SCAN, -0.29 eV in PBEsol and -0.30 eV in RPBE, and the segregation energies count from there. The perfect crystal's barriers are still the smaller cell's. A learned potential proposed the defect's forms and the hops between them, some of several atoms at once, within about 4.5 Å of the boundary. An optimiser of ours then relaxed on r²SCAN's forces the forms that might be lowest, and the forms and saddles of the lowest routes, aiming at 0.03 eV/Å, on 4 k-points and with a Gaussian smearing of 0.25 eV. Those runs had no spin. It passed by those of the host's hops that the potential, corrected by the case's DFT results, put about 0.3 eV or more under their route's top. Hops in which atoms pass from site to site in a ring round the cell, or that take an antisite about half its width from the rest of the defect, were left out. Each relaxed hop was traced from end to end, in steps that move no atom by more than about 1 Å, so a short one may have no points but its ends and its top. No frequencies were calculated. Each energy is a single point on 29 k-points, with a search for lower electronic states, extrapolated from a smearing of 0.15 eV. There the program solves a few k-points and interpolates to the rest, and the search's trials take a coarser mesh. The other methods are such single points on r²SCAN's deciding structures, on 29 k-points, scaled to their own volume of MoSi2: PBEsol (300 eV, lengths × 0.9978) and RPBE (300 eV, lengths × 1.0101). Lengths, charges and moments are r²SCAN's. A route is a chain of hops that carries Sb on without end, at least partly along the named direction, and its migration barrier is its highest point over that defect's lowest form. A guest and its vacancy or extra atom travel together, within about half the cell's width, so routes on which they part are left out. Of the host's atoms only Si was sent from site to site, so forms and routes with antisites weren't sought, though any that turned up count. They could raise or lower the barrier. Each migration barrier counts from the lowest state in its own cell, so where the boundary binds the mover it can have a higher one than the crystal and still carry more.", "known_errors": "In random cases without a gap, a second search, twice as hard and on another potential, changed the easiest direction's value by 0.03 eV on average (2% of the mean value), and by over 0.1 eV in 4 of 32, and the other direction's by 0.02 eV on average (1% of the mean value), and by over 0.1 eV in 3 of 32. In tests, mostly of metals' grain boundaries, a new search in a cell of about twice the area changed the easiest direction's value by 0.15 eV on average (8% of the mean value), and by over 0.1 eV in 7 of 12, and the other direction's by 0.13 eV on average (6% of the mean value), and by over 0.1 eV in 3 of 11. One ordered boundary or interface at 0 K isn't a real one, which is more disordered and has many routes. In MoSi2 and WSi2 a defect's energy can converge slowly with the cell's size. So a weak binding's sign may differ at a lower coverage. ", "lab_check": "Too few measurements could be compared to pass or fail our migration barriers in conducting compounds. The mean error of r²SCAN was 1.56 eV for 3 loosely measured activation energies of guests in films of TiN (205% of their size, with all of ours too high). Such measurements disagree widely, and a film may have open gaps between its grains.", "clean_boundary": {"method": "r²SCAN", "crystal": "C11b", "disorientation_deg": 81.73, "energy_J_m2": 1.927, "excess_volume_A": 0.18, "work_of_separation_J_m2": 3.55, "roomiest_hole_radius_A": 2.0, "roomiest_hole_radius_in_the_bulk_A": 1.73, "repeat_in_coincidence_cells": 1, "found_by": "A search of 1,201 trials on interatomic potentials, ranked by the learned PET-MAD, varied the grains' slide, the boundary's number of atoms and its repeat, at the crystal's composition. r²SCAN relaxed the lowest candidates, and this is the lowest of those that ended soundly, or the simplest that ties with it."}, "in_the_perfect_crystal": [{"defect": "Sb in place of Si, with one Si vacancy", "searched": {"PET-MAD": {"starts": 42, "forms": 11, "paths": 18}, "r²SCAN": {"forms": 3, "paths": 2}}, "forms": [{"form": "A", "Sb": {"neighbours_A": {"Mo": [2.64, 2.64, 2.64, 2.64, 2.77], "Si": [2.78, 2.78, 2.78, 2.78, 3.22, 3.22, 3.22, 3.22]}, "next_atom_beyond_those_A": 3.99, "Voronoi_volume_A3": 16.2, "from_the_nearest_Si_site_A": 0.15, "Bader_charge_e": -0.09}, "emptiest_Si_site_before_it_was_emptied": {"neighbours_A": {"Si": [2.58, 2.63, 2.63, 2.63, 2.63, 3.2, 3.2, 3.2, 3.2], "Mo": [2.6, 2.6, 2.6, 2.6, 2.62]}, "next_atom_beyond_those_A": 4.11, "Voronoi_volume_A3": 13.4}, "nearest_atom_to_that_site_now_A": 2.42, "Sb_to_that_A": 2.42, "over_the_lowest_form_eV": {"r²SCAN": 0.0}}, {"form": "B", "Sb": {"neighbours_A": {"Mo": [2.6, 2.62, 2.72, 2.72, 2.86], "Si": [2.67, 2.67, 2.76, 2.82, 3.02, 3.02, 3.36, 3.36]}, "next_atom_beyond_those_A": 4.0, "Voronoi_volume_A3": 16.2, "from_the_nearest_Si_site_A": 0.24, "Bader_charge_e": -0.0}, "emptiest_Si_site_before_it_was_emptied": {"neighbours_A": {"Si": [2.58, 2.63, 2.63, 2.63, 2.63, 3.2, 3.2, 3.2, 3.2], "Mo": [2.6, 2.6, 2.6, 2.6, 2.62]}, "next_atom_beyond_those_A": 4.11, "Voronoi_volume_A3": 13.4}, "nearest_atom_to_that_site_now_A": 2.38, "Sb_to_that_A": 2.38, "over_the_lowest_form_eV": {"r²SCAN": 0.11}}, {"form": "C", "Sb": {"neighbours_A": {"Mo": [2.65, 2.66, 2.66, 2.7, 2.7], "Si": [2.68, 2.68, 2.7, 2.74, 2.74, 3.22, 3.22, 3.33]}, "next_atom_beyond_those_A": 4.02, "Voronoi_volume_A3": 14.7, "from_the_nearest_Si_site_A": 0.07, "Bader_charge_e": -0.09}, "emptiest_Si_site_before_it_was_emptied": {"neighbours_A": {"Si": [2.58, 2.63, 2.63, 2.63, 2.63, 3.2, 3.2, 3.2, 3.2], "Mo": [2.6, 2.6, 2.6, 2.6, 2.62]}, "next_atom_beyond_those_A": 4.11, "Voronoi_volume_A3": 13.4}, "nearest_atom_to_that_site_now_A": 2.47, "Sb_to_that_A": 3.14, "over_the_lowest_form_eV": {"r²SCAN": 0.6}}], "main_hops": [{"hop": 1, "between_forms": ["B", "B"], "atoms_that_move_A": [["Sb", 2.14]], "Sb_at_the_top": {"neighbours_A": {"Mo": [2.47, 2.47], "Si": [2.72, 2.72, 2.72, 2.72]}, "next_atom_beyond_those_A": 3.22, "Voronoi_volume_A3": 17.8, "Bader_charge_e": 0.09}, "top_over_its_two_ends_eV": {"r²SCAN": [0.73, 0.73]}, "top_over_the_lowest_form_eV": {"r²SCAN": 0.84}}, {"hop": 2, "between_forms": ["B", "C"], "atoms_that_move_A": [["Si", 2.46]], "Si_at_the_top": {"neighbours_A": {"Si": [2.35, 2.46], "Mo": [2.38, 2.46, 2.67], "Sb": [2.8]}, "next_atom_beyond_those_A": 3.03, "Voronoi_volume_A3": 16.4, "Bader_charge_e": -0.01}, "top_over_its_two_ends_eV": {"r²SCAN": [0.85, 0.37]}, "top_over_the_lowest_form_eV": {"r²SCAN": 0.97}}], "lowest_route_in_any_direction": {"hops_in_a_repeat": 10, "repeat_A": 4.53, "highest_hop": 2, "migration_barrier_eV": {"r²SCAN": 0.97, "PBEsol": 0.97, "RPBE": 0.89}}}], "at_the_boundary": [{"defect": "Sb in place of Si, with one Si vacancy", "searched": {"PET-MAD": {"starts": 292, "forms": 257, "paths": 533}, "r²SCAN": {"forms": 42, "paths": 19, "further_tops_looked_at": 34}}, "forms": [{"form": "A", "Sb": {"height_A": 0.45, "neighbours_A": {"Mo": [2.72, 2.79, 2.81, 2.91, 3.12, 3.19, 3.19], "Si": [2.8, 2.87, 3.01, 3.1, 3.26, 3.29, 3.44]}, "next_atom_beyond_those_A": 3.48, "Voronoi_volume_A3": 18.4, "from_the_nearest_Si_site_A": 0.74, "Bader_charge_e": -0.07}, "emptiest_Si_site_before_it_was_emptied": {"height_A": 0.24, "neighbours_A": {"Si": [2.28, 2.34, 2.5, 2.51, 2.7], "Mo": [2.46, 2.52, 2.66]}, "next_atom_beyond_those_A": 2.99, "Voronoi_volume_A3": 13.2}, "nearest_atom_to_that_site_now_A": 1.66, "Sb_to_that_A": 1.66, "over_the_lowest_form_eV": {"r²SCAN": 0.0}}, {"form": "B", "Sb": {"height_A": 0.54, "neighbours_A": {"Mo": [2.72, 2.79, 2.8, 2.9, 3.12, 3.13, 3.26], "Si": [2.83, 2.84, 3.0, 3.1, 3.25, 3.32, 3.4]}, "next_atom_beyond_those_A": 3.45, "Voronoi_volume_A3": 18.4, "from_the_nearest_Si_site_A": 0.58, "Bader_charge_e": -0.07}, "emptiest_Si_site_before_it_was_emptied": {"height_A": 0.24, "neighbours_A": {"Si": [2.28, 2.34, 2.5, 2.51, 2.7], "Mo": [2.46, 2.52, 2.66]}, "next_atom_beyond_those_A": 2.99, "Voronoi_volume_A3": 13.2}, "nearest_atom_to_that_site_now_A": 1.64, "Sb_to_that_A": 1.81, "host_atoms_well_off_their_sites": 4, "over_the_lowest_form_eV": {"r²SCAN": 0.09}}, {"form": "C", "Sb": {"height_A": 1.31, "neighbours_A": {"Mo": [2.59, 2.65, 2.7, 2.79, 2.9], "Si": [2.63, 2.72, 2.76, 2.89]}, "next_atom_beyond_those_A": 3.35, "Voronoi_volume_A3": 16.9, "from_the_nearest_Si_site_A": 0.42, "Bader_charge_e": -0.11}, "emptiest_Si_site_before_it_was_emptied": {"height_A": 0.24, "neighbours_A": {"Si": [2.28, 2.34, 2.5, 2.51, 2.7], "Mo": [2.46, 2.52, 2.66]}, "next_atom_beyond_those_A": 2.99, "Voronoi_volume_A3": 13.2}, "nearest_atom_to_that_site_now_A": 1.92, "Sb_to_that_A": 1.92, "over_the_lowest_form_eV": {"r²SCAN": 1.21}}, {"form": "D", "Sb": {"height_A": 1.42, "neighbours_A": {"Si": [2.44, 2.64, 2.72, 2.76, 2.87], "Mo": [2.66, 2.73, 2.85, 2.89]}, "next_atom_beyond_those_A": 3.35, "Voronoi_volume_A3": 16.2, "from_the_nearest_Si_site_A": 0.38, "Bader_charge_e": -0.26}, "emptiest_Si_site_before_it_was_emptied": {"height_A": 0.24, "neighbours_A": {"Si": [2.28, 2.34, 2.5, 2.51, 2.7], "Mo": [2.46, 2.52, 2.66]}, "next_atom_beyond_those_A": 2.99, "Voronoi_volume_A3": 13.2}, "nearest_atom_to_that_site_now_A": 1.66, "Sb_to_that_A": 2.37, "host_atoms_well_off_their_sites": 1, "over_the_lowest_form_eV": {"r²SCAN": 1.45}}, {"form": "E", "Sb": {"height_A": 0.08, "neighbours_A": {"Si": [2.44, 2.47, 2.73, 2.87], "Mo": [2.57, 2.69, 2.79, 2.98]}, "next_atom_beyond_those_A": 3.29, "Voronoi_volume_A3": 16.7, "from_the_nearest_Si_site_A": 0.38, "Bader_charge_e": -0.17}, "emptiest_Si_site_before_it_was_emptied": {"height_A": 0.73, "neighbours_A": {"Si": [2.39, 2.44, 2.5, 2.51, 2.86, 2.94], "Mo": [2.47, 2.6, 2.6, 2.69]}, "next_atom_beyond_those_A": 3.25, "Voronoi_volume_A3": 13.4}, "nearest_atom_to_that_site_now_A": 1.8, "Sb_to_that_A": 2.24, "host_atoms_well_off_their_sites": 1, "over_the_lowest_form_eV": {"r²SCAN": 2.99}}, {"form": "F", "Sb": {"height_A": 3.05, "neighbours_A": {"Mo": [2.65, 2.67, 2.7, 2.78, 2.8], "Si": [2.69, 2.69, 2.81, 2.85, 2.9, 3.02, 3.26, 3.34]}, "next_atom_beyond_those_A": 4.04, "Voronoi_volume_A3": 16.0, "from_the_nearest_Si_site_A": 0.2, "Bader_charge_e": -0.05}, "emptiest_Si_site_before_it_was_emptied": {"height_A": 4.05, "neighbours_A": {"Si": [2.54, 2.58, 2.59, 2.63, 2.64, 3.18, 3.18, 3.19, 3.24], "Mo": [2.56, 2.6, 2.6, 2.61, 2.63]}, "next_atom_beyond_those_A": 4.1, "Voronoi_volume_A3": 13.2}, "nearest_atom_to_that_site_now_A": 2.32, "Sb_to_that_A": 2.44, "over_the_lowest_form_eV": {"r²SCAN": 3.18}}, {"form": "G", "Sb": {"height_A": 3.93, "neighbours_A": {"Mo": [2.61, 2.66, 2.7, 2.74, 2.87], "Si": [2.62, 2.63, 2.79, 2.83, 3.0, 3.04, 3.33, 3.35]}, "next_atom_beyond_those_A": 3.96, "Voronoi_volume_A3": 16.2, "from_the_nearest_Si_site_A": 0.26, "Bader_charge_e": -0.01}, "emptiest_Si_site_before_it_was_emptied": {"height_A": 3.01, "neighbours_A": {"Mo": [2.57, 2.6, 2.61, 2.63, 2.68], "Si": [2.57, 2.63, 2.63, 2.63, 2.64, 3.11, 3.15, 3.18, 3.2]}, "next_atom_beyond_those_A": 4.08, "Voronoi_volume_A3": 13.4}, "nearest_atom_to_that_site_now_A": 2.27, "Sb_to_that_A": 2.37, "over_the_lowest_form_eV": {"r²SCAN": 3.38}}, {"form": "H", "Sb": {"height_A": 1.62, "neighbours_A": {"Si": [2.55, 2.64, 2.67, 2.76, 2.78, 2.92, 3.2], "Mo": [2.62, 2.66, 2.68, 2.84]}, "next_atom_beyond_those_A": 3.68, "Voronoi_volume_A3": 15.4, "from_the_nearest_Si_site_A": 0.11, "Bader_charge_e": -0.15}, "emptiest_Si_site_before_it_was_emptied": {"height_A": 3.01, "neighbours_A": {"Mo": [2.57, 2.6, 2.61, 2.63, 2.68], "Si": [2.57, 2.63, 2.63, 2.63, 2.64, 3.11, 3.15, 3.18, 3.2]}, "next_atom_beyond_those_A": 4.08, "Voronoi_volume_A3": 13.4}, "nearest_atom_to_that_site_now_A": 2.23, "Sb_to_that_A": 3.03, "over_the_lowest_form_eV": {"r²SCAN": 3.88}}], "main_hops": [{"hop": 1, "between_forms": ["C", "E"], "atoms_that_move_A": [["Si", 1.89], ["Sb", 1.77]], "Sb_at_the_top": {"height_A": 0.04, "neighbours_A": {"Si": [2.44, 2.51, 2.81, 2.87, 3.07], "Mo": [2.49, 2.65, 2.87, 2.91]}, "next_atom_beyond_those_A": 3.32, "Voronoi_volume_A3": 16.6, "Bader_charge_e": -0.07}, "top_over_its_two_ends_eV": {"r²SCAN": [2.2, 0.42]}, "top_over_the_lowest_form_eV": {"r²SCAN": 3.41}}, {"hop": 2, "between_forms": ["F", "G"], "atoms_that_move_A": [["Sb", 2.18]], "Sb_at_the_top": {"height_A": 3.66, "neighbours_A": {"Mo": [2.5, 2.54, 3.01, 3.02], "Si": [2.58, 2.61, 2.74, 2.88]}, "next_atom_beyond_those_A": 3.24, "Voronoi_volume_A3": 17.7, "Bader_charge_e": 0.02}, "top_over_its_two_ends_eV": {"r²SCAN": [0.79, 0.6]}, "top_over_the_lowest_form_eV": {"r²SCAN": 3.98}}, {"hop": 3, "between_forms": ["one that isn't listed", "H"], "atoms_that_move_A": [["Si", 2.5]], "Si_at_the_top": {"height_A": 3.99, "neighbours_A": {"Si": [2.34, 2.48], "Mo": [2.39, 2.52, 2.61], "Sb": [2.71]}, "next_atom_beyond_those_A": 3.05, "Voronoi_volume_A3": 16.1, "Bader_charge_e": -0.01}, "top_over_the_lowest_form_eV": {"r²SCAN": 4.21}}, {"hop": 4, "between_forms": ["D", "H"], "atoms_that_move_A": [["Si", 2.54], ["Si", 2.4], ["Si", 1.05]], "Si_at_the_top": {"height_A": 2.75, "neighbours_A": {"Si": [2.37, 2.48, 2.79], "Mo": [2.38, 2.52, 2.65], "Sb": [2.79]}, "next_atom_beyond_those_A": 3.03, "Voronoi_volume_A3": 15.8, "Bader_charge_e": 0.03}, "top_over_its_two_ends_eV": {"r²SCAN": [2.81, 0.37]}, "top_over_the_lowest_form_eV": {"r²SCAN": 4.26}}], "lowest_route_along_[1-10]": {"hops_in_a_repeat": 9, "repeat_A": {"[1-10]": 4.53, "[22-1]": 0.0}, "highest_hop": 1, "migration_barrier_eV": {"r²SCAN": 3.41, "PBEsol": 3.47, "RPBE": 3.24}}, "lowest_route_along_[22-1]": {"hops_in_a_repeat": 18, "repeat_A": {"[1-10]": 2.26, "[22-1]": 5.98}, "highest_hop": 4, "migration_barrier_eV": {"r²SCAN": 4.26, "PBEsol": 4.34, "RPBE": 4.04}}}], "result": {"in the perfect crystal": {"migration_barrier_eV": {"r²SCAN": 0.97, "PBEsol": 0.97, "RPBE": 0.89}}, "along [1-10]": {"migration_barrier_eV": {"r²SCAN": 3.41, "PBEsol": 3.47, "RPBE": 3.24}}, "along [22-1]": {"migration_barrier_eV": {"r²SCAN": 4.26, "PBEsol": 4.34, "RPBE": 4.04}}, "segregation_energy_eV_negative_if_bound": {"r²SCAN": -3.2, "PBEsol": -3.34, "RPBE": -3.09}, "easiest_top_over_the_lowest_state_in_the_perfect_crystal_eV": {"r²SCAN": 0.21, "PBEsol": 0.13, "RPBE": 0.15}, "easiest_direction_less_the_perfect_crystal_eV": {"r²SCAN": 2.44, "PBEsol": 2.49, "RPBE": 2.36}, "agreement": "The methods agree on the sign. In r²SCAN, PBEsol and RPBE the migration barrier is higher along the boundary. They span 0.13 eV, or 5% of the largest.", "with_the_segregation_energy_counted": {"about": "That difference plus the segregation energy is the change in the activation energy of the flux that this defect carries, while it's dilute and in equilibrium with the perfect crystal. A strongly bound one soon fills its sites, and then gains less. Another defect may carry more.", "easiest_direction_less_the_perfect_crystal_eV": {"r²SCAN": -0.75, "PBEsol": -0.85, "RPBE": -0.73}, "agreement": "The methods agree on the sign. In r²SCAN, PBEsol and RPBE that flux has a lower activation energy along the boundary. They span 0.12 eV, or 14% of the largest."}, "log10_rates": {"about": "The common logarithm of (kT/h) exp(−E/kT), per second, with that migration barrier as E. The prefactor is assumed, and entropies and correlation are left out, so it may be off by a few powers of ten. It's for a defect that is already there.", "at_100_C": {"easiest direction": {"r²SCAN": -33.2, "PBEsol": -34.0, "RPBE": -30.9, "spread": 3.1}, "perfect crystal": {"r²SCAN": -0.2, "PBEsol": -0.2, "RPBE": 0.9, "spread": 1.1}}, "at_400_C": {"easiest direction": {"r²SCAN": -12.4, "PBEsol": -12.8, "RPBE": -11.1, "spread": 1.7}, "perfect crystal": {"r²SCAN": 5.9, "PBEsol": 5.9, "RPBE": 6.5, "spread": 0.6}}}}, "structures": {"of": "Sb in place of Si, with one Si vacancy, at the boundary, relaxed in r²SCAN", "cell_A": [[6.792, -5.9819, 0.0], [6.792, 5.9819, 0.0], [0.0, 0.0, 24.0344]], "boundary_at_z_A": 12.02, "symbols": "Mo Mo Mo Mo Mo Mo Si Si Si Si Si Si Si Si Si Si Si Si Si Si Si Si Si Si Mo Mo Mo Mo Mo Mo Mo Mo Mo Mo Mo Mo Mo Mo Mo Mo Mo Mo Mo Mo Mo Mo Mo Mo Mo Mo Mo Mo Mo Mo Mo Mo Mo Mo Mo Mo Mo Mo Mo Mo Mo Mo Si Si Si Si Si Si Si Si Si Si Si Si Si Si Si Si Si Si Si Si Si Si Si Si Si Si Si Si Si Si Si Si Si Si Si Si Si Si Si Si Si Si Si Si Si Si Si Si Si Si Si Si Si Si Si Si Si Si Si Si Si Si Si Si Si Si Si Si Si Si Si Si Si Si Si Si Sb", "lowest_form_A": [[0.06, 5.03, 0.49], [-0.24, 0.86, 22.92], [4.58, 5.03, 0.49], [4.29, 0.86, 22.92], [9.11, 5.03, 0.49], [8.82, 0.86, 22.92], [0.8, 2.63, 0.24], [2.66, 1.52, 0.98], [2.45, 4.25, 1.65], [2.05, 0.12, 22.04], [-0.24, 3.44, 22.35], [2.27, 4.42, 23.31], [5.33, 2.63, 0.24], [7.18, 1.52, 0.98], [6.98, 4.25, 1.65], [6.58, 0.12, 22.04], [4.29, 3.44, 22.35], [6.79, 4.42, 23.31], [9.86, 2.63, 0.24], [11.71, 1.52, 0.98], [11.51, 4.25, 1.65], [11.11, 0.12, 22.04], [8.82, 3.44, 22.35], [11.32, 4.42, 23.31], [0.23, 0.78, 2.06], [2.45, 2.51, 3.52], [0.19, 4.21, 4.99], [-2.08, 5.93, 6.47], [2.43, 1.65, 7.98], [0.14, 3.35, 9.41], [2.39, 5.12, 10.94], [2.24, 0.85, 12.51], [2.09, 5.24, 14.11], [-0.16, 3.45, 15.55], [2.09, 1.76, 17.0], [4.34, 0.05, 18.49], [-0.19, 4.33, 19.98], [2.08, 2.63, 21.43], [4.76, 0.78, 2.06], [6.98, 2.51, 3.52], [4.72, 4.21, 5.0], [2.44, 5.92, 6.48], [6.96, 1.65, 7.96], [4.68, 3.36, 9.43], [6.99, 5.12, 10.92], [6.76, 0.98, 12.49], [6.58, 5.18, 14.07], [4.36, 3.45, 15.54], [6.61, 1.76, 17.01], [8.87, 0.05, 18.5], [4.34, 4.33, 19.98], [6.6, 2.63, 21.43], [9.29, 0.78, 2.06], [11.51, 2.51, 3.51], [9.25, 4.21, 4.99], [6.97, 5.93, 6.48], [11.49, 1.64, 7.96], [9.22, 3.34, 9.4], [11.51, 5.13, 10.88], [11.26, 0.92, 12.51], [11.14, 5.17, 14.06], [8.89, 3.46, 15.53], [11.14, 1.76, 17.01], [13.4, 0.05, 18.49], [8.86, 4.34, 19.98], [11.13, 2.63, 21.43], [0.16, 3.35, 2.56], [0.2, 5.93, 3.01], [2.45, 5.08, 4.06], [0.18, 1.65, 4.5], [2.44, 0.79, 5.52], [2.44, 3.36, 5.99], [0.18, 2.51, 7.01], [0.18, 5.08, 7.47], [2.43, 4.22, 8.52], [0.17, 0.78, 8.93], [0.16, 5.9, 9.96], [2.37, 2.59, 10.51], [0.09, 1.61, 11.32], [2.12, 2.64, 14.48], [-0.09, 1.7, 13.63], [2.12, 0.03, 15.01], [-0.17, 0.89, 16.05], [2.09, 4.32, 16.49], [-0.17, 5.18, 17.51], [-0.17, 2.62, 17.97], [2.08, 3.46, 19.01], [2.08, 0.9, 19.48], [-0.19, 1.74, 20.48], [2.06, 5.2, 20.92], [4.69, 3.35, 2.56], [4.73, 5.93, 3.01], [6.98, 5.08, 4.06], [4.71, 1.65, 4.5], [6.97, 0.79, 5.51], [6.97, 3.36, 5.98], [4.7, 2.52, 7.02], [4.7, 5.08, 7.49], [6.96, 4.24, 8.49], [4.68, 0.8, 8.92], [4.67, 5.86, 10.06], [7.0, 2.55, 10.35], [4.48, 1.58, 11.29], [5.98, 3.35, 12.3], [4.07, 4.41, 12.95], [4.37, 1.69, 13.67], [6.65, 2.62, 14.58], [6.6, 0.01, 15.01], [4.35, 0.88, 16.06], [6.62, 4.32, 16.5], [4.35, 5.19, 17.51], [4.34, 2.62, 17.98], [6.6, 3.46, 19.01], [6.6, 0.89, 19.48], [4.33, 1.74, 20.48], [6.59, 5.2, 20.92], [9.22, 3.35, 2.56], [9.26, 5.94, 3.02], [11.51, 5.08, 4.06], [9.24, 1.65, 4.5], [11.5, 0.78, 5.51], [11.5, 3.36, 5.98], [9.24, 2.52, 7.01], [9.23, 5.09, 7.48], [11.48, 4.24, 8.48], [9.24, 0.77, 8.93], [9.22, 5.88, 10.02], [11.53, 2.48, 10.34], [9.04, 1.57, 11.3], [10.54, 3.32, 12.28], [8.68, 4.45, 12.97], [8.9, 1.72, 13.68], [11.23, 2.62, 14.56], [11.15, 0.03, 15.02], [8.89, 0.89, 16.07], [11.16, 4.32, 16.49], [8.88, 5.19, 17.51], [8.88, 2.62, 17.98], [11.13, 3.46, 19.01], [11.13, 0.89, 19.48], [8.86, 1.74, 20.48], [11.12, 5.2, 20.92], [0.07, 4.24, 12.47]], "top_of_the_easiest_route_A": [[0.06, 5.03, 0.49], [-0.24, 0.86, 22.92], [4.58, 5.03, 0.49], [4.29, 0.86, 22.92], [9.11, 5.03, 0.49], [8.82, 0.86, 22.92], [0.8, 2.63, 0.24], [2.66, 1.52, 0.98], [2.45, 4.25, 1.65], [2.05, 0.12, 22.04], [-0.24, 3.44, 22.35], [2.27, 4.42, 23.31], [5.33, 2.63, 0.24], [7.18, 1.52, 0.98], [6.98, 4.25, 1.65], [6.58, 0.12, 22.04], [4.29, 3.44, 22.35], [6.79, 4.42, 23.31], [9.86, 2.63, 0.24], [11.71, 1.52, 0.98], [11.51, 4.25, 1.65], [11.11, 0.12, 22.04], [8.82, 3.44, 22.35], [11.32, 4.42, 23.31], [0.26, 0.78, 2.05], [2.49, 2.51, 3.5], [0.24, 4.21, 4.98], [-2.01, 5.93, 6.47], [2.5, 1.62, 7.94], [0.24, 3.38, 9.36], [2.64, 5.29, 10.88], [2.18, 0.85, 12.63], [1.98, 5.21, 14.11], [-0.23, 3.46, 15.54], [2.02, 1.76, 17.04], [4.3, 0.05, 18.5], [-0.22, 4.34, 19.99], [2.06, 2.63, 21.44], [4.79, 0.78, 2.06], [7.02, 2.5, 3.5], [4.77, 4.21, 4.98], [2.52, 5.93, 6.46], [7.05, 1.65, 7.94], [4.82, 3.39, 9.43], [7.1, 5.05, 10.9], [6.69, 0.95, 12.52], [6.5, 5.17, 14.07], [4.29, 3.46, 15.54], [6.55, 1.77, 17.02], [8.82, 0.05, 18.5], [4.31, 4.34, 19.99], [6.59, 2.63, 21.43], [9.32, 0.78, 2.06], [11.54, 2.51, 3.5], [9.3, 4.21, 4.98], [7.03, 5.91, 6.42], [11.58, 1.67, 7.94], [9.31, 3.36, 9.41], [11.65, 5.13, 10.93], [11.15, 0.95, 12.6], [11.04, 5.18, 14.1], [8.82, 3.46, 15.54], [11.08, 1.76, 17.03], [13.35, 0.05, 18.49], [8.84, 4.34, 19.99], [11.11, 2.63, 21.44], [0.19, 3.35, 2.56], [0.24, 5.93, 3.0], [2.5, 5.08, 4.05], [0.23, 1.65, 4.47], [2.51, 0.81, 5.53], [2.51, 3.37, 6.0], [0.27, 2.54, 6.97], [0.27, 5.1, 7.47], [2.55, 4.18, 8.57], [0.15, 0.69, 8.7], [0.27, 5.89, 10.01], [0.8, 1.39, 10.7], [2.03, 2.58, 14.63], [-0.41, 4.44, 13.11], [-0.22, 1.7, 13.53], [2.01, 0.02, 15.06], [-0.24, 0.91, 16.04], [2.03, 4.32, 16.52], [-0.23, 5.18, 17.53], [-0.23, 2.61, 18.0], [2.04, 3.46, 19.03], [2.04, 0.89, 19.5], [-0.22, 1.74, 20.49], [2.04, 5.2, 20.93], [4.71, 3.35, 2.56], [4.76, 5.93, 3.0], [7.03, 5.07, 4.03], [4.76, 1.65, 4.49], [7.03, 0.78, 5.5], [7.03, 3.35, 5.96], [4.76, 2.52, 7.01], [4.74, 5.08, 7.48], [7.04, 4.19, 8.44], [4.78, 0.83, 8.93], [4.84, 5.93, 10.06], [7.07, 2.51, 10.3], [4.26, 1.61, 11.21], [5.83, 3.3, 12.1], [4.15, 4.5, 13.1], [4.34, 1.7, 13.65], [6.57, 2.63, 14.56], [6.54, 0.06, 15.05], [4.28, 0.9, 16.07], [6.56, 4.33, 16.5], [4.3, 5.19, 17.53], [4.3, 2.62, 18.0], [6.56, 3.46, 19.02], [6.57, 0.9, 19.49], [4.31, 1.74, 20.49], [6.57, 5.2, 20.93], [9.24, 3.35, 2.56], [9.29, 5.94, 3.01], [11.56, 5.09, 4.05], [9.29, 1.65, 4.49], [11.56, 0.79, 5.49], [11.56, 3.37, 5.97], [9.3, 2.52, 6.99], [9.32, 5.08, 7.46], [11.59, 4.24, 8.49], [9.34, 0.79, 8.89], [9.39, 5.82, 9.99], [11.77, 2.48, 10.41], [9.05, 1.63, 11.28], [10.54, 3.36, 12.2], [8.64, 4.39, 13.05], [8.84, 1.71, 13.67], [11.12, 2.61, 14.58], [11.08, 0.06, 15.06], [8.82, 0.9, 16.08], [11.09, 4.32, 16.52], [8.82, 5.18, 17.53], [8.82, 2.61, 18.0], [11.09, 3.46, 19.03], [11.1, 0.89, 19.5], [8.84, 1.74, 20.49], [11.1, 5.2, 20.93], [1.53, 3.34, 11.97]]}, "run_times": ["search for forms and paths on the learned potential PET-MAD (143 atoms): 2,652 s on 16 vCPUs (AMD EPYC).", "r²SCAN relaxations of forms, paths and saddles in the DFT code, 17 runs (143 atoms): 19 to 211 s each on one H100.", "force constants on the learned potential PET-MAD, from which DFT's optimiser starts, 13 runs (143 atoms): 39 to 387 s each on 8 vCPUs (AMD EPYC, Intel Xeon).", "search for forms and paths on the learned potential PET-MAD, 17 runs (80 to 143 atoms): 2 to 2,431 s each on 8 vCPUs (AMD EPYC, Intel Xeon).", "r²SCAN single point, with a search for lower electronic states, in the DFT code, 14 runs (143 to 432 atoms): 26 to 69 s each on one H100.", "PBEsol stresses of the perfect crystal, for its lattice, in the DFT code (3 atoms): 20 s on 16 vCPUs (AMD EPYC).", "PBEsol single point, with a search for lower electronic states, in the DFT code, 6 runs (143 to 432 atoms): 16 to 35 s each on one H100.", "RPBE stresses of the perfect crystal, for its lattice, in the DFT code (3 atoms): 19 s on 16 vCPUs (AMD EPYC).", "RPBE single point, with a search for lower electronic states, in the DFT code, 6 runs (143 to 432 atoms): 17 to 32 s each on one H100.", "r²SCAN single point, with a search for lower electronic states, in the DFT code (144 atoms): 28 s on one H200.", "PBEsol single point, with a search for lower electronic states, in the DFT code (144 atoms): 20 s on one H200.", "RPBE single point, with a search for lower electronic states, in the DFT code (144 atoms): 15 s on one H200.", "r²SCAN relaxations of forms, paths and saddles in the DFT code, 4 runs (80 atoms): 147 to 404 s each on 8 vCPUs (AMD EPYC 9755, Intel Xeon Platinum 8488C).", "r²SCAN single point, with a search for lower electronic states, in the DFT code, 7 runs (80 to 81 atoms): 231 to 679 s each on 8 vCPUs (AMD EPYC, AMD EPYC 9755, Intel Xeon).", "PBEsol single point, with a search for lower electronic states, in the DFT code, 4 runs (80 to 81 atoms): 78 to 181 s each on 8 vCPUs (AMD EPYC, AMD EPYC 9755).", "RPBE single point, with a search for lower electronic states, in the DFT code, 4 runs (80 to 81 atoms): 99 to 169 s each on 8 vCPUs (AMD EPYC, AMD EPYC 9755).", "r²SCAN relaxation (80 atoms): 69 s on 8 vCPUs (AMD EPYC 9755).", "rev-vdW-DF2 stresses of the perfect crystal, for its lattice, in the DFT code (3 atoms): 36 s on 16 vCPUs (Intel Xeon).", "rev-vdW-DF2 single point, with a search for lower electronic states, in the DFT code, 2 runs (80 to 81 atoms): 112 to 171 s each on 8 vCPUs (AMD EPYC, AMD EPYC 9755).", "r²SCAN relaxation (431 atoms): 15 s on one H100.", "rev-vdW-DF2 single point, with a search for lower electronic states, in the DFT code, 2 runs (431 to 432 atoms): 26 to 34 s each on one H100."]}